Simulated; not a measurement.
{"formula": "Fr2AgPS4", "space_group": "P-1", "property": "orbital make-up of the electronic states", "method": {"name": "r²SCAN+rVV10, with Löwdin's projections of the states", "program": "our DFT code", "known_error": "In our tests on 61 crystals, our DFT code and VASP agreed within 0.05 eV on a centre and 1 point on a share nine times in ten, but another choice of orbitals often changes a share by 10 to 60% of itself, and typically moves a centre by 0.1 eV, or by 0.3 for an early metal's d and 0.7 for a metal's p."}, "notes": ["Our DFT code projects the states on free atoms' orbitals, made orthogonal by Löwdin's method, and our own script averages over energy, so counts and shares are approximate.", "A shell's centre is the mean energy of the middle 80% of its filled states, over all its element's atoms, and its marks are the means around their 10% and 90% points. Its count includes its share of the bonds, so a formally empty shell has one too.", "Energies are from the valence-band top, and states are counted down to −12 eV, or −17 for P 3p and S 3p. A shell may have gaps between its marks, so its centre is a mean and needn't be a level. Weight in a distant band can pull a mark far out, and the centre too.", "The shares of the highest filled and the lowest empty state are means over any states that are degenerate with them. Those within 0.3 eV can differ, since a flatter band nearby can outweigh that state.", "The values leave out spin–orbit coupling.", "The remaining notes are on the crystal's structure and ground state.", "Nearly all the compounds of Fr from which the hull is built are copies of like elements' compounds, so a missing competing phase is likelier than usual.", "r²SCAN+rVV10 puts Cu's and Ag's filled d levels too high, so such a compound's gap is typically 0.6 to 1.1 eV too narrow, and can close."], "caution": "Some of these results are doubtful; see the notes after them.", "values": {"filled_shells": {"Ag 4d": {"electrons_per_atom": 9.8, "centre_eV": -2.89, "lower_mark_eV": -3.9, "upper_mark_eV": -1.0}, "P 3p": {"electrons_per_atom": 2.8, "centre_eV": null, "lower_mark_eV": null, "upper_mark_eV": -4.1}, "S 3p": {"electrons_per_atom": 4.8, "centre_eV": -2.25, "lower_mark_eV": -5.9, "upper_mark_eV": -0.4}}, "shares_within_0.3_eV_of_the_valence_band_top_percent": {"S 3p": 78, "Ag 4d": 18, "the rest": 4}, "shares_within_0.3_eV_of_the_conduction_band_bottom_percent": {"S 3p": 40, "P 3p": 4, "Ag 4d": 1, "the rest": 55}, "shares_of_the_highest_filled_state_percent": {"S 3p": 78, "Ag 4d": 19, "the rest": 3}, "shares_of_the_lowest_empty_state_percent": {"S 3p": 29, "Ag 4d": 1, "the rest": 70}}, "structure": {"cell": {"a": 6.719, "b": 7.188, "c": 10.982, "alpha": 74.69, "beta": 75.58, "gamma": 71.53}, "sites": [["Fr", "2i", 0.221, 0.2499, 0.0955], ["Fr", "2i", 0.2639, 0.0131, 0.6872], ["Ag", "2i", 0.1454, 0.5728, 0.5815], ["P", "2i", 0.3533, 0.6291, 0.2724], ["S", "2i", 0.2394, 0.739, 0.1054], ["S", "2i", 0.2514, 0.8408, 0.385], ["S", "2i", 0.257, 0.3767, 0.3778], ["S", "2i", 0.3174, 0.4559, 0.7714]], "relaxed_in": "r²SCAN+rVV10", "starting_structure": "a guess, made by putting other elements into another crystal's structure, with its cell estimated from like compounds, by learned potentials and a fit to DFT's volumes"}, "ground_state": {"method": "r²SCAN+rVV10", "program": "our DFT code", "energy_above_hull_meV_per_atom": 0, "magnetic_order": "none"}, "notes_on_the_results": {"notes": ["Part of P 3p lies far down, among the s bands, which pull its lower mark down to −12.8 eV, and can pull its centre too, which comes out at −7.67 eV, so neither is given as a value.", "The rest of the states lies in shells that aren't named, such as most elements' outer s, or in no orbital, as between the atoms. At the conduction-band bottom it is so large that the named shells are a poor description. Most metals' empty p shells aren't projected on, so their neighbours' counts and shares take in part of that weight."]}, "run_times": {"this_property": ["Our DFT code, r²SCAN+rVV10 single point with density of states (16 atoms, 48 k-points, 486-point k-mesh for the density of states): 91 s on 16 vCPUs (Intel Xeon)."]}}